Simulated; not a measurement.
{"formula": "Fr2GeF6", "space_group": "P-3m1", "property": "relaxed structure and formation energy", "method": {"name": "r²SCAN", "program": "dft", "known_error": "On oxides and halides in our tests, it missed measured formation enthalpies by 0.07 eV per atom and volumes by 1% on average."}, "notes": ["A learned potential took the relaxation's first steps, and DFT finished it. No distortion of lower symmetry was looked for, except any that an order of spins or orbitals brings, so the crystal may be unstable against one.", "The values with spin–orbit coupling rest on a further run, with no atom moved. All the others leave it out.", "The hull is built from a list of measured and predicted phases of these elements, in the same method. Most of those were relaxed by a learned potential and then loosely by DFT, which in a few left the potential's cell as it was.", "Nearly all the compounds of Fr from which the hull is built are copies of like elements' compounds, so a missing competing phase is likelier than usual.", "Francium has no stable isotope, so this crystal is radioactive.", "The gap of a halide in r²SCAN is typically 25 to 35% too narrow, by our tests.", "With spin–orbit coupling a gap in r²SCAN is usually too narrow, so it needn't be nearer the real one than the gap without."], "values": {"formation_energy_eV_per_atom": -2.968, "energy_above_hull_meV_per_atom": 10, "band_gap_eV": 6.88, "gap_is_direct": true, "least_direct_gap_eV": 6.88, "density_g_per_cm3": 6.06, "volume_Å3_per_atom": 19.27, "magnetic_order": "none", "formation_energy_with_spin_orbit_eV_per_atom": -2.967, "band_gap_with_spin_orbit_eV": 6.69, "least_direct_gap_with_spin_orbit_eV": 6.69, "dimensions_of_bonding": 3, "is_polar": false, "nearest_neighbours_Å": {"Ge–F": 1.81, "Fr–F": 3.19}, "neighbours": {"Fr": "12 F (6 at 3.19, 3 at 3.31 and 3 at 3.33 Å) [distorted FrF₁₂ anticuboctahedron]", "Ge": "6 F at 1.81 Å [GeF₆ octahedron]", "F": "1 Ge at 1.81 Å and 4 Fr (2 at 3.19, 1 at 3.31 and 1 at 3.33 Å)"}, "shortest_distances_of_other_pairs_Å": {"Fr–Ge": 3.93}, "lowest_mixture_of_other_formulas": [{"formula": "Fr3GeF7", "space_group": "P4/mbm", "share_of_atoms": 0.611, "formation_energy_eV_per_atom": -2.945, "structure_is_by_analogy": true}, {"formula": "FrGeF5", "space_group": "Imma", "share_of_atoms": 0.389, "formation_energy_eV_per_atom": -2.828, "structure_is_by_analogy": true}], "energy_above_that_mixture_meV_per_atom": -69}, "structure": {"cell": {"a": 6.276, "c": 5.084}, "sites": [["Fr", "2d", "1/3", "2/3", 0.3012], ["Ge", "1a", 0, 0, 0], ["F", "6i", 0.1374, 0.8626, 0.7986]], "relaxed_in": "r²SCAN", "before_relaxation": {"source": "a guess, made by putting other elements into another crystal's structure, with its cell estimated from like compounds, by learned potentials and a fit to DFT's volumes", "space_group": "P-3m1", "cell": {"a": 6.252, "c": 5.045}, "sites": [["Fr", "2d", "1/3", "2/3", 0.3003], ["Ge", "1a", 0, 0, 0], ["F", "6i", 0.1408, 0.8592, 0.7939]]}}, "notes_on_the_results": {"notes": ["The formation energy is relative to bcc Fr (a calculated form, as the solid has never been made), diamond Ge and F₂ molecules.", "The crystal lies 10 meV per atom above another structure of this formula, one built by analogy with a form of Cs₂GeF₆, in space group Fm-3m. That structure has a formation energy of −2.978 eV per atom and 21.6 Å³ per atom, and is listed with 9 atoms in its primitive cell. On its own mesh of k-points, that structure's gap is 7.0 eV in r²SCAN.", "The relaxed crystal is itself among the listed phases, one built by analogy with a form of Cs₂SnF₆.", "No moments survive from a start with parallel spins.", "The band gap is direct, at Γ."]}, "run_times": {"relaxation_and_ground_state": ["The learned potential PET-MAD, first guess at the structure, which DFT may not use (9 atoms): 12 s on 4 vCPUs (AMD EPYC).", "r²SCAN single point, 3 runs (9 atoms): from 8 s (48 k-points) to 24 s (80 k-points, spin-polarised) on 4 vCPUs (Intel Xeon), summing to 48 s.", "r²SCAN relaxation (9 atoms, 80 k-points, 7 steps): 45 s on 4 vCPUs (Intel Xeon).", "r²SCAN single point with band energies, 2 runs (9 atoms, 80 k-points): 10 s (bands at 3 k-points) and 23 s (bands at 51 k-points) on 4 vCPUs (Intel Xeon).", "r²SCAN+SOC single point with band energies (9 atoms, 48 k-points, bands at 7 k-points): 57 s on 4 vCPUs (Intel Xeon).", "r²SCAN+SOC single point with band energies (9 atoms, 48 k-points, with a search for the band edges over many further k-points): 27 s on 16 vCPUs (AMD EPYC).", "Together these used 20 vCPU-minutes."]}}